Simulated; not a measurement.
{"material": "R3m MoS₂(0001) on Fm-3m Na₂O(110)", "family": "junctions of semiconductors and insulators", "design": {"substrate": "Na2O", "film": "MoS2 R3m", "fit": 1}, "method": "One abrupt interface between two stoichiometric slabs in vacuum, at 0 K, with the film strained to the substrate. Indices are on the axes of each space group's standard setting. Each crystal was relaxed beforehand in r²SCAN+rVV10 in VASP. The learned potential PET-MAD ranked its faces and endings, and with D3 chose the arrangement, and but for magnetic metals and some other magnets set the film's thinning and inner displacements and each slab's far face, which DFT holds as they are. r²SCAN+rVV10 in our DFT code (PAW, 480 eV, dipole correction) relaxed up to 6 Å on each side of the interface, and the same atoms of each slab alone, for up to three pairs of endings. The values are those of the pair with the highest work of separation less the cost of its two cuts, which is the potential's less what the bare slabs gain in DFT. Band edges are those of the unstrained bulk crystals in HSE06, plus any spin–orbit shift from r²SCAN in VASP, lined up by the atoms' potentials in each slab's middle, and followed to the interface along any field there.", "check_against_measurements": {"summary": "The valence offsets were compared with published measurements on 103 pairs, whatever face was measured, and the conduction offsets on 40, many of them derived from measured gaps. They were 0.91 and 0.93 eV off (root mean square). Half of the valence offsets were within 0.38 eV, but 19 missed by over 1 eV, and the worst by 3.9 eV. Sorted afterwards, those with a face that is said to be made neutral by a partly filled plane, or with a warning of a field, did no better than predicting no change, and those with a gap of over 6 eV were about 1.2 eV off. The work and the dipole are unchecked. About a fifth of the library was added after this comparison: most of its magnets, ordered alloys and semimetals, every crystal of over 24 atoms, and those with Pr, Nd or a noble gas.", "properties": {"valence offset": {"bar": "missed, with a mean error in a change of 0.92 eV, against a bar of 0.35 and 1.76 for predicting no change", "least_change_taken_as_resolved": "0.95 eV"}, "conduction offset": {"bar": "missed, with a mean error in a change of 0.70 eV, against a bar of 0.35 and 1.42 for predicting no change", "least_change_taken_as_resolved": "0.95 eV"}}}, "known_limit": "Our DFT code often warns that a k-mesh, which is shifted off Γ, lacks the crystal's symmetry. For 107 bulk crystals with that warning, the HSE06 gaps were within 0.1 eV of VASP's. Its effect on the slabs is untested.", "warnings": ["Nothing tests how far the two crystals would react in time, or whether this interface could be grown. Other faces, endings or oxygen contents can give very different values."], "substrate": {"formula": "Na2O", "space_group": "Fm-3m", "lattice_lengths_A": [5.461, 5.461, 5.461], "face": "(110)", "cells_in_the_ending": 1, "outer_planes_before_relaxing": "Na₂O, Na₂O at 1.9 Å", "on_the_relaxed_bare_face": "each element's outermost atom lies at a depth of 0.0 Å for Na and 0.2 Å for O", "hse06_gap_eV": 3.59, "r2scan_rvv10_gap_without_spin_orbit_coupling_eV": 2.64, "spin_orbit_coupling_included": false, "bare_ionisation_energy_eV": 4.78, "bare_electron_affinity_eV": 1.19}, "film": {"formula": "MoS2", "space_group": "R3m", "lattice_lengths_A": [3.178, 3.178, 18.608], "face": "(0001)", "cells_in_the_ending": 1, "outer_planes_before_relaxing": "S, Mo at 1.6 Å", "on_the_relaxed_bare_face": "each element's outermost atom lies at a depth of 0.0 Å for S and 1.6 Å for Mo", "note": "The lattice lengths are the unstrained crystal's, and the bare levels the strained film's.", "hse06_gap_eV": 1.41, "r2scan_rvv10_gap_without_spin_orbit_coupling_eV": 1.02, "spin_orbit_coupling_included": true, "bare_ionisation_energy_eV": 5.65, "bare_electron_affinity_eV": 4.24}, "fit": "10 cells of MoS₂(0001) on 4 of Na₂O(110), with [10-10] along [001], in 84.4 Å² and 240 atoms; the film is strained by −0.8% and −2.8% in the plane and +1.3% along its normal", "values": {"valence_offset_eV": 0.26, "conduction_offset_eV": -1.92, "work_of_separation_J_per_m2": 0.46, "shortest_distance_across_A": 2.86, "interface_dipole_eV": 1.13, "alignment": "straddling (type I), with the lower conduction edge in MoS₂ and the higher valence edge in MoS₂"}, "standard_errors": {}, "definitions": {"valence_offset_eV": "The film's valence edge less the substrate's.", "conduction_offset_eV": "The film's conduction edge less the substrate's.", "work_of_separation_J_per_m2": "The energy to part the interface into two relaxed slabs, with the film still strained.", "shortest_distance_across_A": "The shortest distance between an atom of the substrate and one of the film.", "interface_dipole_eV": "How far joining raises the film's levels against the substrate's, from where a common vacuum level puts them."}, "search": ["the learned potential PET-MAD, with D3's dispersion, relaxed 32 placings, and has a work of separation of 0.65 J/m² for this one", "Na₂O ends, before relaxing and in one cell of its face, in Na₂O, Na₂O at 1.9 Å", "MoS₂ ends, before relaxing and in one cell of its face, in S, Mo at 1.6 Å"], "other_endings": [], "bonding": "shortest distance across 2.86 Å (S–O, the film's atom first); contacts within 1.17 times their covalent radii and 0.7 Å of both atoms' shortest: S–Na 14.2 per nm² at 2.92–3.16 Å", "structure": {"cell_A": [[0.0, 5.461, 0.0], [-15.446, 0.0, 0.0], [0.0, 0.0, 56.0]], "symbols": "Na Na O Na Na O Na Na O Na Na O Na Na O Na Na O Na Na O Na Na O Na Na O Na Na O Na Na O Na Na O Na Na O Na Na O Na Na O Na Na O Na Na O Na Na O Na Na O Na Na O Na Na O Na Na O Na Na O Na Na O Na Na O Na Na O Na Na O Na Na O Na Na O Na Na O Na Na O Na Na O Na Na O Na Na O Na Na O Na Na O Na Na O Na Na O Na Na O Na Na O S Mo S S Mo S S Mo S S Mo S S Mo S S Mo S S Mo S S Mo S S Mo S S Mo S S Mo S S Mo S S Mo S S Mo S S Mo S S Mo S S Mo S S Mo S S Mo S S Mo S S Mo S S Mo S S Mo S S Mo S S Mo S S Mo S S Mo S S Mo S S Mo S S Mo S S Mo S S Mo S S Mo S S Mo S S Mo S S Mo S S Mo S S Mo S S Mo S S Mo S", "substrate_atoms": 120, "positions_from_the_learned_potential_A": [[-11.58, 3.99, 7.07], [-11.58, 1.46, 7.06], [-9.65, 2.73, 7.22], [-9.65, 1.36, 9.04], [-9.65, 4.1, 9.04], [-11.58, 5.46, 8.95], [-11.58, 4.09, 10.95], [-11.58, 1.37, 10.95], [-9.65, 2.73, 10.97], [-9.65, 1.37, 12.87], [-9.65, 4.1, 12.87], [-11.58, 0.0, 12.87], [-11.58, 4.1, 14.8], [-11.58, 1.37, 14.8], [-9.65, 2.73, 14.8], [-9.65, 1.37, 16.73], [-9.65, 4.1, 16.73], [-11.58, 0.0, 16.73], [-11.58, 4.1, 18.66], [-11.58, 1.37, 18.66], [-9.65, 2.73, 18.66], [-9.66, 1.35, 20.59], [-9.66, 4.1, 20.59], [-11.59, 5.46, 20.54], [-11.58, 4.06, 22.48], [-11.59, 1.37, 22.49], [-9.66, 2.72, 22.54], [-9.67, 1.25, 24.5], [-9.66, 4.16, 24.48], [-11.59, 5.45, 24.24], [-7.72, 3.99, 7.07], [-7.72, 1.46, 7.06], [-5.79, 2.73, 7.22], [-5.79, 1.36, 9.04], [-5.79, 4.1, 9.04], [-7.72, 5.46, 8.95], [-7.72, 4.09, 10.95], [-7.72, 1.37, 10.95], [-5.79, 2.73, 10.97], [-5.79, 1.37, 12.87], [-5.79, 4.1, 12.87], [-7.72, 0.0, 12.87], [-7.72, 4.1, 14.8], [-7.72, 1.37, 14.8], [-5.79, 2.73, 14.8], [-5.79, 1.37, 16.73], [-5.79, 4.1, 16.73], [-7.72, 0.0, 16.73], [-7.72, 4.1, 18.66], [-7.72, 1.37, 18.66], [-5.79, 2.73, 18.66], [-5.8, 1.35, 20.59], [-5.79, 4.09, 20.59], [-7.72, 5.46, 20.54], [-7.73, 4.07, 22.49], [-7.73, 1.37, 22.5], [-5.79, 2.72, 22.56], [-5.81, 1.25, 24.5], [-5.8, 4.16, 24.5], [-7.74, 5.45, 24.25], [-3.86, 3.99, 7.07], [-3.86, 1.46, 7.06], [-1.93, 2.73, 7.22], [-1.93, 1.36, 9.04], [-1.93, 4.1, 9.04], [-3.86, 5.46, 8.95], [-3.86, 4.09, 10.95], [-3.86, 1.37, 10.95], [-1.93, 2.73, 10.97], [-1.93, 1.37, 12.87], [-1.93, 4.1, 12.87], [-3.86, 0.0, 12.87], [-3.86, 4.1, 14.8], [-3.86, 1.37, 14.8], [-1.93, 2.73, 14.8], [-1.93, 1.37, 16.73], [-1.93, 4.1, 16.73], [-3.86, 0.0, 16.73], [-3.86, 4.1, 18.66], [-3.86, 1.37, 18.66], [-1.93, 2.73, 18.66], [-1.93, 1.35, 20.6], [-1.93, 4.09, 20.6], [-3.86, 5.45, 20.55], [-3.86, 4.06, 22.5], [-3.86, 1.37, 22.5], [-1.93, 2.72, 22.56], [-1.92, 1.25, 24.49], [-1.92, 4.16, 24.5], [-3.86, 5.44, 24.25], [-15.44, 3.99, 7.07], [-15.44, 1.46, 7.06], [-13.51, 2.73, 7.22], [-13.51, 1.36, 9.04], [-13.52, 4.1, 9.04], [-15.45, 5.46, 8.95], [-0.0, 4.09, 10.95], [-15.45, 1.37, 10.95], [-13.51, 2.73, 10.97], [-13.52, 1.37, 12.87], [-13.52, 4.1, 12.87], [0.0, 0.0, 12.87], [0.0, 4.1, 14.8], [0.0, 1.37, 14.8], [-13.52, 2.73, 14.8], [-13.52, 1.37, 16.73], [-13.52, 4.1, 16.73], [0.0, 0.0, 16.73], [0.0, 4.1, 18.66], [0.0, 1.37, 18.66], [-13.52, 2.73, 18.66], [-13.51, 1.36, 20.59], [-13.52, 4.1, 20.59], [-15.44, 5.46, 20.54], [-0.0, 4.07, 22.49], [-15.44, 1.37, 22.5], [-13.52, 2.72, 22.54], [-13.51, 1.25, 24.51], [-13.51, 4.16, 24.47], [-15.44, 5.44, 24.25], [-2.34, 2.62, 48.94], [-2.34, 4.44, 47.37], [-2.34, 2.63, 45.8], [-0.79, 1.68, 42.76], [-0.79, 3.5, 41.19], [-0.79, 1.68, 39.62], [-0.79, 3.51, 36.48], [-2.34, 2.59, 34.91], [-0.79, 3.51, 33.34], [-2.33, 2.57, 30.32], [-2.34, 4.4, 28.77], [-2.33, 2.58, 27.18], [-5.43, 2.62, 48.94], [-5.43, 4.44, 47.37], [-5.43, 2.63, 45.8], [-3.88, 1.68, 42.76], [-3.88, 3.5, 41.19], [-3.88, 1.68, 39.62], [-3.88, 3.51, 36.48], [-5.43, 2.59, 34.91], [-3.88, 3.51, 33.34], [-5.43, 2.57, 30.32], [-5.42, 4.4, 28.77], [-5.42, 2.59, 27.18], [-3.89, 5.36, 48.94], [-3.89, 1.71, 47.37], [-3.89, 5.36, 45.8], [-2.34, 4.42, 42.76], [-2.34, 0.77, 41.19], [-2.34, 4.42, 39.62], [-2.34, 0.77, 36.48], [-3.88, 5.32, 34.91], [-2.34, 0.77, 33.34], [-3.88, 5.31, 30.35], [-3.88, 1.65, 28.75], [-3.88, 5.3, 27.19], [-8.52, 2.62, 48.94], [-8.52, 4.44, 47.37], [-8.52, 2.63, 45.8], [-6.97, 1.68, 42.76], [-6.97, 3.5, 41.19], [-6.97, 1.68, 39.62], [-6.97, 3.51, 36.48], [-8.52, 2.59, 34.91], [-6.97, 3.51, 33.34], [-8.52, 2.57, 30.31], [-8.5, 4.39, 28.75], [-8.5, 2.58, 27.16], [-6.98, 5.36, 48.94], [-6.98, 1.71, 47.37], [-6.98, 5.36, 45.8], [-5.43, 4.42, 42.76], [-5.43, 0.77, 41.19], [-5.43, 4.42, 39.62], [-5.43, 0.77, 36.48], [-6.97, 5.32, 34.91], [-5.43, 0.77, 33.34], [-6.97, 5.31, 30.33], [-6.97, 1.65, 28.74], [-6.95, 5.3, 27.18], [-11.61, 2.62, 48.94], [-11.61, 4.44, 47.37], [-11.61, 2.63, 45.8], [-10.06, 1.68, 42.76], [-10.06, 3.5, 41.19], [-10.06, 1.68, 39.62], [-10.06, 3.51, 36.48], [-11.61, 2.59, 34.91], [-10.06, 3.51, 33.34], [-11.6, 2.58, 30.31], [-11.6, 4.38, 28.74], [-11.6, 2.58, 27.16], [-10.07, 5.36, 48.94], [-10.07, 1.71, 47.37], [-10.07, 5.36, 45.8], [-8.52, 4.42, 42.76], [-8.52, 0.77, 41.19], [-8.52, 4.42, 39.62], [-8.52, 0.77, 36.48], [-10.06, 5.32, 34.91], [-8.52, 0.77, 33.34], [-10.06, 5.31, 30.31], [-10.06, 1.67, 28.73], [-10.05, 5.31, 27.18], [-14.7, 2.62, 48.94], [-14.7, 4.44, 47.37], [-14.7, 2.63, 45.8], [-13.15, 1.68, 42.76], [-13.15, 3.5, 41.19], [-13.15, 1.68, 39.62], [-13.15, 3.51, 36.48], [-14.69, 2.59, 34.91], [-13.15, 3.51, 33.34], [-14.69, 2.57, 30.31], [-14.7, 4.39, 28.74], [-14.7, 2.58, 27.16], [-13.16, 5.36, 48.94], [-13.16, 1.71, 47.37], [-13.16, 5.36, 45.8], [-11.61, 4.42, 42.76], [-11.61, 0.77, 41.19], [-11.61, 4.42, 39.62], [-11.61, 0.77, 36.48], [-13.15, 5.32, 34.91], [-11.61, 0.77, 33.34], [-13.14, 5.31, 30.31], [-13.15, 1.67, 28.73], [-13.15, 5.31, 27.18], [-0.8, 5.36, 48.94], [-0.8, 1.71, 47.37], [-0.8, 5.36, 45.8], [-14.69, 4.42, 42.76], [-14.69, 0.77, 41.19], [-14.69, 4.42, 39.62], [-14.69, 0.77, 36.48], [-0.79, 5.32, 34.91], [-14.69, 0.77, 33.34], [-0.79, 5.31, 30.33], [-0.79, 1.65, 28.74], [-0.8, 5.31, 27.18]], "relaxed_positions_A": [[-11.58, 3.99, 7.07], [-11.58, 1.46, 7.06], [-9.65, 2.73, 7.22], [-9.65, 1.36, 9.04], [-9.65, 4.1, 9.04], [-11.58, 5.46, 8.95], [-11.58, 4.09, 10.95], [-11.58, 1.37, 10.95], [-9.65, 2.73, 10.97], [-9.65, 1.37, 12.87], [-9.65, 4.1, 12.87], [-11.58, 0.0, 12.87], [-11.58, 4.1, 14.8], [-11.58, 1.37, 14.8], [-9.65, 2.73, 14.8], [-9.65, 1.37, 16.73], [-9.65, 4.1, 16.73], [-11.58, 0.0, 16.73], [-11.58, 4.1, 18.66], [-11.58, 1.37, 18.66], [-9.65, 2.73, 18.66], [-9.66, 1.36, 20.61], [-9.66, 4.1, 20.6], [-11.58, 5.46, 20.58], [-11.58, 4.07, 22.51], [-11.59, 1.37, 22.52], [-9.66, 2.72, 22.59], [-9.66, 1.27, 24.53], [-9.66, 4.16, 24.49], [-11.59, 5.45, 24.32], [-7.72, 3.99, 7.07], [-7.72, 1.46, 7.06], [-5.79, 2.73, 7.22], [-5.79, 1.36, 9.04], [-5.79, 4.1, 9.04], [-7.72, 5.46, 8.95], [-7.72, 4.09, 10.95], [-7.72, 1.37, 10.95], [-5.79, 2.73, 10.97], [-5.79, 1.37, 12.87], [-5.79, 4.1, 12.87], [-7.72, 0.0, 12.87], [-7.72, 4.1, 14.8], [-7.72, 1.37, 14.8], [-5.79, 2.73, 14.8], [-5.79, 1.37, 16.73], [-5.79, 4.1, 16.73], [-7.72, 0.0, 16.73], [-7.72, 4.1, 18.66], [-7.72, 1.37, 18.66], [-5.79, 2.73, 18.66], [-5.8, 1.36, 20.61], [-5.79, 4.1, 20.61], [-7.72, 5.46, 20.58], [-7.72, 4.07, 22.51], [-7.73, 1.37, 22.52], [-5.79, 2.72, 22.6], [-5.8, 1.27, 24.5], [-5.8, 4.15, 24.52], [-7.74, 5.45, 24.31], [-3.86, 3.99, 7.07], [-3.86, 1.46, 7.06], [-1.93, 2.73, 7.22], [-1.93, 1.36, 9.04], [-1.93, 4.1, 9.04], [-3.86, 5.46, 8.95], [-3.86, 4.09, 10.95], [-3.86, 1.37, 10.95], [-1.93, 2.73, 10.97], [-1.93, 1.37, 12.87], [-1.93, 4.1, 12.87], [-3.86, 0.0, 12.87], [-3.86, 4.1, 14.8], [-3.86, 1.37, 14.8], [-1.93, 2.73, 14.8], [-1.93, 1.37, 16.73], [-1.93, 4.1, 16.73], [-3.86, 0.0, 16.73], [-3.86, 4.1, 18.66], [-3.86, 1.37, 18.66], [-1.93, 2.73, 18.66], [-1.93, 1.36, 20.61], [-1.93, 4.1, 20.61], [-3.86, 5.46, 20.58], [-3.86, 4.07, 22.52], [-3.86, 1.37, 22.52], [-1.93, 2.72, 22.6], [-1.92, 1.27, 24.5], [-1.93, 4.15, 24.52], [-3.86, 5.45, 24.32], [-15.44, 3.99, 7.07], [-15.44, 1.46, 7.06], [-13.51, 2.73, 7.22], [-13.51, 1.36, 9.04], [-13.52, 4.1, 9.04], [-15.45, 5.46, 8.95], [-0.0, 4.09, 10.95], [-15.45, 1.37, 10.95], [-13.51, 2.73, 10.97], [-13.52, 1.37, 12.87], [-13.52, 4.1, 12.87], [0.0, 0.0, 12.87], [0.0, 4.1, 14.8], [0.0, 1.37, 14.8], [-13.52, 2.73, 14.8], [-13.52, 1.37, 16.73], [-13.52, 4.1, 16.73], [0.0, 0.0, 16.73], [0.0, 4.1, 18.66], [0.0, 1.37, 18.66], [-13.52, 2.73, 18.66], [-13.51, 1.36, 20.6], [-13.52, 4.1, 20.61], [-15.45, 5.46, 20.58], [-0.0, 4.07, 22.51], [-15.44, 1.37, 22.52], [-13.51, 2.72, 22.59], [-13.51, 1.27, 24.53], [-13.51, 4.16, 24.49], [-15.43, 5.45, 24.32], [-2.34, 2.63, 49.02], [-2.34, 4.45, 47.45], [-2.34, 2.64, 45.88], [-0.79, 1.69, 42.85], [-0.79, 3.51, 41.28], [-0.79, 1.69, 39.7], [-0.79, 3.51, 36.57], [-2.33, 2.6, 35.0], [-0.79, 3.51, 33.42], [-2.33, 2.58, 30.31], [-2.34, 4.41, 28.76], [-2.34, 2.59, 27.17], [-5.43, 2.63, 49.02], [-5.43, 4.45, 47.45], [-5.43, 2.64, 45.88], [-3.88, 1.69, 42.85], [-3.88, 3.51, 41.28], [-3.88, 1.69, 39.7], [-3.88, 3.51, 36.57], [-5.42, 2.6, 35.0], [-3.88, 3.51, 33.42], [-5.43, 2.58, 30.31], [-5.42, 4.41, 28.76], [-5.41, 2.59, 27.17], [-3.88, 5.36, 49.02], [-3.88, 1.72, 47.45], [-3.88, 5.37, 45.88], [-2.33, 4.42, 42.85], [-2.33, 0.78, 41.28], [-2.33, 4.42, 39.7], [-2.33, 0.78, 36.57], [-3.88, 5.33, 35.0], [-2.33, 0.78, 33.42], [-3.88, 5.32, 30.34], [-3.88, 1.65, 28.75], [-3.88, 5.31, 27.17], [-8.52, 2.63, 49.02], [-8.52, 4.45, 47.45], [-8.52, 2.64, 45.88], [-6.97, 1.69, 42.85], [-6.97, 3.51, 41.28], [-6.97, 1.69, 39.7], [-6.97, 3.51, 36.57], [-8.51, 2.6, 35.0], [-6.97, 3.51, 33.42], [-8.52, 2.58, 30.29], [-8.5, 4.41, 28.73], [-8.5, 2.59, 27.14], [-6.97, 5.36, 49.02], [-6.97, 1.72, 47.45], [-6.97, 5.37, 45.88], [-5.42, 4.42, 42.85], [-5.42, 0.78, 41.28], [-5.42, 4.42, 39.7], [-5.42, 0.78, 36.57], [-6.97, 5.33, 35.0], [-5.42, 0.78, 33.42], [-6.97, 5.32, 30.32], [-6.97, 1.66, 28.73], [-6.96, 5.31, 27.16], [-11.6, 2.63, 49.02], [-11.61, 4.45, 47.45], [-11.6, 2.64, 45.88], [-10.05, 1.69, 42.85], [-10.06, 3.51, 41.28], [-10.06, 1.69, 39.7], [-10.05, 3.51, 36.57], [-11.6, 2.6, 35.0], [-10.06, 3.51, 33.42], [-11.6, 2.58, 30.28], [-11.6, 4.4, 28.72], [-11.6, 2.59, 27.13], [-10.06, 5.36, 49.02], [-10.06, 1.72, 47.45], [-10.06, 5.37, 45.88], [-8.51, 4.42, 42.85], [-8.51, 0.78, 41.28], [-8.51, 4.42, 39.7], [-8.51, 0.78, 36.57], [-10.06, 5.33, 35.0], [-8.51, 0.78, 33.42], [-10.06, 5.32, 30.3], [-10.06, 1.67, 28.71], [-10.05, 5.31, 27.15], [-14.69, 2.63, 49.02], [-14.69, 4.45, 47.45], [-14.69, 2.64, 45.88], [-13.14, 1.69, 42.85], [-13.14, 3.51, 41.28], [-13.14, 1.69, 39.7], [-13.14, 3.51, 36.57], [-14.69, 2.6, 35.0], [-13.14, 3.51, 33.42], [-14.68, 2.58, 30.29], [-14.7, 4.4, 28.73], [-14.7, 2.59, 27.14], [-13.15, 5.36, 49.02], [-13.15, 1.72, 47.45], [-13.15, 5.37, 45.88], [-11.6, 4.42, 42.85], [-11.6, 0.78, 41.28], [-11.6, 4.42, 39.7], [-11.6, 0.78, 36.57], [-13.14, 5.33, 35.0], [-11.6, 0.78, 33.42], [-13.14, 5.32, 30.29], [-13.14, 1.67, 28.71], [-13.15, 5.31, 27.15], [-0.79, 5.36, 49.02], [-0.79, 1.72, 47.45], [-0.79, 5.37, 45.88], [-14.69, 4.42, 42.85], [-14.69, 0.78, 41.28], [-14.69, 4.42, 39.7], [-14.69, 0.78, 36.57], [-0.79, 5.33, 35.0], [-14.69, 0.78, 33.42], [-0.78, 5.32, 30.32], [-0.79, 1.66, 28.73], [-0.8, 5.31, 27.15]], "largest_force_eV_per_A": 0.015}, "run_times": ["structure search with the learned potential PET-MAD and D3 (240 atoms): 546 s on 16 vCPUs (AMD EPYC).", "r²SCAN+rVV10 potentials and edges of a bulk crystal in our DFT code, 2 runs (3 atoms): 9 s each on 16 vCPUs (AMD EPYC).", "HSE06 band edges of a bulk crystal in our DFT code, 2 runs (3 atoms): 6 to 17 s each on 16 vCPUs (AMD EPYC, Intel Xeon).", "r²SCAN+rVV10 relaxation of a slab in our DFT code, 3 runs (120 to 240 atoms): 95 to 2,427 s each on 16 vCPUs (Intel Xeon).", "r²SCAN+rVV10 single point of a slab in our DFT code, 3 runs (120 to 240 atoms): 66 to 295 s each on 16 vCPUs (AMD EPYC, Intel Xeon)."]}